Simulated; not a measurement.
{"subject": "Segregation of F to the (11-24)[1-100] symmetric tilt boundary of Ru (hcp)", "series": ["Guests at the (11-24)[1-100] symmetric tilt boundary of Ru (hcp), in which the guest changes", "F at the grain boundaries of Ru (hcp), in which the boundary changes", "F at the (11-24)[1-100] symmetric tilt boundary of hcp metals, in which the host changes"], "method": "Plane-wave PAW r²SCAN, at a cutoff of 570 eV, with no spin–orbit coupling, zero-point energy or entropy. The periodic cell has 120 sites and one guest for every 0.65 nm² of the boundary, 8.3 Å from its images. Its size is fixed, and its second boundary, whose atoms are held, is 12.9 Å away. The learned potential PET-MAD proposed forms at the boundary from 51 starts. r²SCAN relaxed 8 of those forms, mostly the likeliest to be lowest. The perfect crystal, in a cell of 96 sites, was searched likewise. The starts had the guest both on sites and in holes, and an atom that it replaces goes to the perfect crystal. A guest beside a vacancy wasn't tried, and a large one may lie lower there. Relaxations ran to 0.015 eV/Å, looser than the program's default, on 6 k-points with a Gaussian smearing of 0.25 eV. Each energy is a single point on 34 k-points, at a smearing of 0.15 eV, with a search for lower electronic states, extrapolated to no smearing. In those the program solves a few k-points and interpolates to the rest, which isn't its default, and the search's trials take a coarser mesh. The other cells' meshes are about as dense. The other methods are such single points on r²SCAN's lowest structures, scaled to their own volume of Ru: PBEsol (510 eV, lengths × 0.9954) and RPBE (510 eV, lengths × 1.0116). Neighbours are an element's atoms up to 1.25 times as far as its nearest. A segregation energy is a form's energy less that of the guest's lowest form in the perfect crystal, so a negative one means that the boundary binds it. Whether the guest would dissolve or precipitate isn't tested.", "known_errors": "In our tests on 14 cases in metals, twice the area moved the lowest segregation energy by 0.04 eV on average (6% of the mean size, and at most 0.20 eV), and the change in the work of separation by 0.05 eV on average (5% of the mean size, and at most 0.39 eV). Harder searches on other potentials found a form over 0.05 eV lower, in the bulk or at the boundary, in none of 40 random cases, and on the faces in 1 of 40.", "lab_check": "This sort missed its lab check, of segregation energies in metals. Differences between guests' enthalpies in one metal were off by 0.43 eV, or 139% of their measured size. The median of three of our higher-energy boundaries stood for a polycrystal. Ours is the lowest site's energy at 0 K, while a measurement is made hot, and averages over many sites.", "clean_boundary": {"method": "r²SCAN", "crystal": "hcp", "disorientation_deg": 76.47, "energy_J_m2": 1.985, "excess_volume_A": 0.33, "work_of_separation_J_m2": 5.03, "roomiest_hole_radius_A": 2.19, "roomiest_hole_radius_in_the_bulk_A": 1.89, "repeat_in_coincidence_cells": 1, "found_by": "A search of 1,062 trials on interatomic potentials, ranked by the learned PET-MAD, varied the grains' slide, the boundary's number of atoms and its repeat, at the crystal's composition. r²SCAN relaxed the lowest candidates, and this is the lowest of those that ended soundly, or the simplest that ties with it."}, "in_the_perfect_crystal": [{"form": "in place of Ru", "r²SCAN": {"site_without_the_guest": {"neighbours": "12 Ru at a mean 2.67 Å", "Voronoi_volume_A3": 13.5}, "guest_off_that_site_A": 0.73, "guest_to_neighbours_A": {"Ru": [2.14, 2.15, 2.15]}, "guest_Voronoi_volume_A3": 13.5, "largest_move_of_the_host_A": 0.06, "guest_Bader_charge_e": -0.68}}, {"form": "interstitial", "r²SCAN": {"nearest_site_of_the_clean_cell_A": 1.68, "guest_to_neighbours_A": {"Ru": [1.99, 1.99, 1.99, 2.32, 2.32, 2.32]}, "guest_Voronoi_volume_A3": 9.9, "largest_move_of_the_host_A": 0.3, "guest_Bader_charge_e": -0.73, "above_the_lowest_eV": 1.62}}], "at_the_boundary": [{"form": "in place of Ru, 0.8 Å from the plane", "such_places_per_nm2": 12.4, "r²SCAN": {"site_without_the_guest": {"neighbours": "10 Ru at a mean 2.63 Å", "Voronoi_volume_A3": 14.0}, "guest_off_that_site_A": 0.92, "guest_to_neighbours_A": {"Ru": [2.09, 2.23, 2.26, 2.36]}, "guest_Voronoi_volume_A3": 13.9, "largest_move_of_the_host_A": 0.23, "guest_Bader_charge_e": -0.72, "segregation_energy_eV": -1.88}}, {"form": "interstitial, on the plane", "such_places_per_nm2": 6.2, "r²SCAN": {"nearest_site_of_the_clean_cell_A": 1.68, "guest_to_neighbours_A": {"Ru": [2.12, 2.13, 2.2, 2.31, 2.32]}, "guest_Voronoi_volume_A3": 12.3, "largest_move_of_the_host_A": 0.53, "guest_Bader_charge_e": -0.74, "segregation_energy_eV": -1.82}}, {"form": "in place of Ru, on the plane (the roomiest site)", "such_places_per_nm2": 6.2, "r²SCAN": {"site_without_the_guest": {"neighbours": "12 Ru at a mean 2.77 Å", "Voronoi_volume_A3": 15.5}, "guest_off_that_site_A": 1.08, "guest_to_neighbours_A": {"Ru": [2.18, 2.18, 2.36, 2.37]}, "guest_Voronoi_volume_A3": 15.6, "largest_move_of_the_host_A": 0.1, "guest_Bader_charge_e": -0.71, "segregation_energy_eV": -1.45}}, {"form": "near a site of Ru, whose atom it has pushed into a hole, 0.7 Å from the plane", "such_places_per_nm2": 12.4, "r²SCAN": {"site_without_the_guest": {"neighbours": "10 Ru at a mean 2.63 Å", "Voronoi_volume_A3": 14.0}, "guest_off_that_site_A": 1.15, "guest_to_neighbours_A": {"Ru": [2.09, 2.14, 2.32, 2.53, 2.58]}, "guest_Voronoi_volume_A3": 13.9, "largest_move_of_the_host_but_for_the_pushed_atom_A": 0.42, "guest_Bader_charge_e": -0.72, "segregation_energy_eV": -1.19}}, {"form": "in place of Ru, 1.0 Å from the plane", "such_places_per_nm2": 12.4, "r²SCAN": {"site_without_the_guest": {"neighbours": "11 Ru at a mean 2.68 Å", "Voronoi_volume_A3": 14.6}, "guest_off_that_site_A": 0.89, "guest_to_neighbours_A": {"Ru": [2.15, 2.16, 2.66]}, "guest_Voronoi_volume_A3": 15.2, "largest_move_of_the_host_A": 0.11, "guest_Bader_charge_e": -0.7, "segregation_energy_eV": -1.14}}, {"form": "near a site of Ru, whose atom it has pushed into a hole, 2.3 Å from the plane", "such_places_per_nm2": 12.4, "r²SCAN": {"site_without_the_guest": {"neighbours": "11 Ru at a mean 2.68 Å", "Voronoi_volume_A3": 14.6}, "guest_off_that_site_A": 0.65, "guest_to_neighbours_A": {"Ru": [2.13, 2.25, 2.3, 2.39, 2.45]}, "guest_Voronoi_volume_A3": 12.4, "largest_move_of_the_host_but_for_the_pushed_atom_A": 0.32, "guest_Bader_charge_e": -0.72, "segregation_energy_eV": -0.74}}, {"form": "in place of Ru, 4.1 Å from the plane (the tightest site)", "such_places_per_nm2": 12.4, "r²SCAN": {"site_without_the_guest": {"neighbours": "12 Ru at a mean 2.67 Å", "Voronoi_volume_A3": 13.4}, "guest_off_that_site_A": 0.7, "guest_to_neighbours_A": {"Ru": [2.15, 2.15, 2.15]}, "guest_Voronoi_volume_A3": 13.4, "largest_move_of_the_host_A": 0.23, "guest_Bader_charge_e": -0.68, "segregation_energy_eV": -0.68}}], "lowest_form": {"segregation_energy_eV": {"r²SCAN": -1.88, "PBEsol": -1.96, "RPBE": -1.76}, "agreement": "The methods agree on the sign. In r²SCAN, PBEsol and RPBE the boundary binds the guest. They span 0.20 eV, or 10% of the largest."}, "cohesion": {"method": "The cell is parted at the weakest cut that was found for the clean boundary (others may be as weak) by 13 Å of vacuum, with a dipole correction, and relaxed. The change in the work of separation is the guest's energy on the faces less that in its lowest form at the boundary (Rice and Wang's measure), so a positive one strengthens it and a negative one embrittles it. This is ideal brittle parting, with no plasticity, and it matters only as far as the guest gathers there. r²SCAN relaxed 4 of the potential's forms on the faces. Some places that would also draw an added Ru atom out of the perfect crystal aren't counted for an added guest.", "lab_check": "This sort passed its lab check, of the sign of a guest's effect on cohesion in metals. Most of those measurements are loose, and the size of the change is unchecked.", "doubts": ["Some of these results are doubtful; see the notes after them."], "with_the_guest_in_its_lowest_form_on_or_just_under_either_face": {"form": "1.2 Å beyond the outermost plane of a face, with one Ru site left empty 3.0 Å away", "r²SCAN": {"site_without_the_guest": {"neighbours": "6 Ru at a mean 2.61 Å"}, "guest_off_that_site_A": 3.03, "guest_to_neighbours_A": {"Ru": [2.07, 2.14]}, "largest_move_of_the_host_A": 0.08, "guest_Bader_charge_e": -0.67, "change_in_work_function_eV": 0.44, "segregation_energy_eV": -5.64}, "change_in_work_of_separation_eV_per_guest": {"r²SCAN": -3.76, "PBEsol": -3.99, "RPBE": -3.9}, "at_this_coverage": {"r²SCAN": {"J_m2": -0.93, "percent_of_the_clean_work": -18.6}}, "agreement": "The methods agree on the sign. In r²SCAN, PBEsol and RPBE it lowers the work of separation of the boundary. They span 0.23 eV, or 6% of the largest."}, "with_the_guest_left_where_that_cut_finds_it": "the same form", "notes_on_the_results": {"doubts": ["In r²SCAN, on the faces, the cell without the guest is magnetic, which may be an artefact."]}}, "structure": {"about": "The lowest form at the boundary, relaxed in r²SCAN, in Å, from the guest outwards. The boundary is normal to z.", "cell": [[4.684, -6.886, 0.0], [4.684, 6.886, 0.0], [0.0, 0.0, 25.767]], "atoms": "F 0.00 0.00 0.00; Ru -0.40 0.94 1.83; Ru 2.01 -0.24 -0.93; Ru -1.20 -1.73 0.82; Ru -0.45 -1.40 -1.85; Ru 2.01 1.83 0.90; Ru -2.77 -0.28 -0.91; Ru 1.16 -2.69 -0.35; Ru 1.17 2.09 -1.80; Ru -1.18 1.03 -2.65; Ru 1.98 -0.22 2.61; Ru -2.73 1.79 0.84; Ru 1.18 -2.63 1.98; Ru -1.17 3.17 -0.94; Ru 1.17 -0.05 -3.47; Ru -0.41 -1.30 3.41; Ru -2.71 -0.22 2.55; Ru 3.52 -1.67 0.84; Ru -1.20 -3.71 -0.95; Ru 2.01 -2.43 -2.72; Ru 1.20 2.10 3.44; Ru -1.19 3.22 2.59; Ru 1.15 4.17 -0.34; Ru -2.70 -2.44 -2.72; Ru 3.48 1.03 -2.73; Ru -1.18 1.05 4.30; Ru -1.16 -1.10 -4.35; Ru -1.18 -3.66 2.60; Ru 1.18 4.23 1.99; Ru -0.39 3.38 -3.47; Ru -0.38 -3.47 -3.48; Ru -3.51 -0.06 -3.47; Ru 1.23 -4.82 -1.77; Ru 1.18 -0.01 5.15; Ru 1.95 2.34 -4.35; Ru -0.38 1.27 -5.15; Ru 2.00 -2.38 4.38; Ru -2.72 2.33 -4.33; Ru -2.69 -2.39 4.38; Ru 3.48 1.06 4.39; Ru 3.53 -1.10 -4.35; Ru 1.18 -2.17 -5.16; Ru -0.43 5.55 -1.76; Ru 1.21 -4.76 3.45; Ru -0.39 -6.10 -0.32; Ru -1.15 -1.06 5.99; Ru -0.38 -3.44 5.15; Ru -0.38 3.44 5.16; Ru -3.49 -0.01 5.15; Ru 1.97 0.23 -6.03; Ru -0.38 -6.07 2.00; Ru -0.41 5.56 3.44; Ru -2.72 0.23 -6.03; Ru 1.95 2.38 6.01; Ru -0.39 -0.84 -6.85; Ru -1.16 -3.22 -6.03; Ru -0.38 1.31 6.81; Ru -2.71 2.36 5.99; Ru 3.53 -1.07 6.01; Ru 1.17 4.72 -5.17; Ru -1.17 3.67 -6.03; Ru 1.18 -2.14 6.83; Ru 1.18 2.59 -6.84; Ru -0.37 -5.61 -5.18; Ru -1.16 1.54 -7.70; Ru 1.97 0.25 7.70; Ru -2.71 0.25 7.69; Ru 1.19 -4.29 -6.85; Ru 1.96 -1.90 -7.71; Ru -2.72 -1.90 -7.71; Ru 1.18 4.75 6.83; Ru -1.16 -3.19 7.69; Ru -0.39 -0.82 8.51; Ru 1.14 0.48 -8.48; Ru -1.16 3.69 7.70; Ru 3.52 1.55 -7.71; Ru -0.37 -5.58 6.83; Ru 1.19 2.62 8.52; Ru -0.34 -2.96 -8.48; Ru -0.39 6.04 -6.85; Ru -3.54 0.49 -8.49; Ru -0.34 3.93 -8.49; Ru -1.13 -0.57 -9.43; Ru -1.16 1.56 9.37; Ru 1.19 -4.27 8.51; Ru 1.96 -1.88 9.37; Ru -2.72 -1.88 9.37; Ru 1.93 2.87 -9.43; Ru 3.55 -0.57 -9.43; Ru 3.53 1.56 9.37; Ru 1.14 0.50 10.15; Ru -0.36 1.77 -10.27; Ru 1.93 -4.02 -9.43; Ru -0.39 6.07 8.52; Ru 1.16 -1.68 -10.27; Ru -0.34 -2.95 10.15; Ru -3.54 0.50 10.15; Ru -0.34 3.94 10.15; Ru -3.52 -1.68 -10.27; Ru 1.96 0.75 -10.89; Ru -1.13 -0.57 11.09; Ru -2.72 0.75 -10.89; Ru -1.16 -2.70 -10.89; Ru -0.36 -5.12 -10.27; Ru 1.93 2.88 11.09; Ru 3.55 -0.57 11.09; Ru -1.16 4.19 -10.89; Ru 1.93 -4.01 11.09; Ru -0.37 -0.24 -12.05; Ru -0.36 1.77 11.94; Ru 1.16 -1.68 11.94; Ru 1.17 3.20 -12.05; Ru -3.52 -1.68 11.94; Ru 1.17 -3.69 -12.05; Ru 1.96 0.75 12.55; Ru 4.31 -0.24 -12.05; Ru -2.72 0.75 12.55; Ru -1.16 -2.70 12.55; Ru -0.36 -5.12 11.94; Ru -1.16 4.19 12.55"}, "run_times": ["relaxations with the learned potential PET-MAD, which propose the guest's sites, 4 runs (96 to 120 atoms): 73 to 342 s each on 16 vCPUs (AMD EPYC, Intel Xeon).", "r²SCAN relaxation, 17 runs (96 to 121 atoms): 98 to 1,542 s each on 8 vCPUs (AMD EPYC, AMD EPYC 9755, Intel Xeon).", "r²SCAN single point, with a search for lower electronic states, in the DFT code, 3 runs (96 to 97 atoms): 32 to 35 s each on one H200.", "PBEsol stresses of the perfect crystal, for its lattice, in the DFT code (2 atoms): 13 s on 16 vCPUs (AMD EPYC).", "PBEsol single point, with a search for lower electronic states, in the DFT code, 2 runs (96 atoms): 569 to 677 s each on 8 vCPUs (AMD EPYC).", "RPBE stresses of the perfect crystal, for its lattice, in the DFT code (2 atoms): 13 s on 16 vCPUs (AMD EPYC).", "RPBE single point, with a search for lower electronic states, in the DFT code, 2 runs (96 atoms): 547 to 587 s each on 8 vCPUs (AMD EPYC).", "r²SCAN single point, with a search for lower electronic states, in the DFT code, 8 runs (120 to 121 atoms): 963 to 2,051 s each on 16 vCPUs (AMD EPYC, Intel Xeon).", "PBEsol single point, with a search for lower electronic states, in the DFT code, 2 runs (120 atoms): 540 to 669 s each on 16 vCPUs (Intel Xeon, Intel Xeon 6975P-C).", "RPBE single point, with a search for lower electronic states, in the DFT code, 2 runs (120 atoms): 705 to 1,510 s each on 16 vCPUs (Intel Xeon).", "r²SCAN relaxation (120 atoms): 1,202 s on 16 vCPUs (Intel Xeon 6975P-C).", "r²SCAN relaxation, 8 runs (120 to 121 atoms): 31 to 123 s each on one H100.", "r²SCAN single point, with a search for lower electronic states, in the DFT code, 4 runs (120 to 121 atoms): 147 to 264 s each on one H100.", "PBEsol single point, with a search for lower electronic states, in the DFT code, 2 runs (120 atoms): 43 to 51 s each on one H100.", "RPBE single point, with a search for lower electronic states, in the DFT code, 2 runs (120 atoms): 52 to 71 s each on one H100."]}